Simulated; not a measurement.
{"property": "ideal shear strength", "host": "Ru", "host_structure": "fcc", "load": "shear on (1 1 1) along [1 -1 0]", "series": ["Ideal strengths of fcc Ru", "The ideal strength of fcc crystals in shear on (1 1 1) along [1 -1 0]"], "definition": "The crystal's (1 1 1) planes, whose normal is z, are sheared evenly towards [1 -1 0], which is x, with its atoms and the other five stresses relaxed. The ideal strength is the first peak of the true stress against the engineering strain, along a path that keeps the cell's periodicity and the symmetry that the load leaves. It is an upper bound for a crystal with no defects, and real ones usually fail far below it.", "method": "r²SCAN, PBEsol and RPBE each relaxed the crystal and followed its own path, in VASP 6.6.1 (a patched build), in a cell of 1 atom with 19,683 k-points and Methfessel–Paxton smearing of 0.16 eV. All values are from plane waves to 600 eV and the PAW dataset Ru_sv_GW. Stresses were corrected for the basis's Pulay stress. An optimiser of ours relaxed whatever the load's symmetry leaves free, until what was left should change the stress by about 1% or 0.02 GPa, though a point, even the peak, can be some 6% high where the crystal is about to give way. The highest point was then nudged, within that symmetry, and relaxed again more tightly. A fall of under 2% or 0.12 GPa isn't counted as a peak. The peak is the highest calculated point, so its strain can be off by half a step, and its stress can be about 2% low. The runs had no spin, and at the highest stress a start from parallel moments found no lower state. r²SCAN's path was tested near its highest stress, and further back if it was unstable there. The test took the phonons by finite displacements (Phonopy), at the 32 wavevectors of a supercell of 32 atoms with 200 k-points, and long waves in every direction from the elastic constants under that stress. It misses instabilities at other wavevectors, and any that has healed by that strain. Wavevectors are in the conventional cell's reciprocal vectors. There is no spin–orbit coupling, zero-point motion or temperature.", "known_errors": "On the cases calculated so far, the main method missed its check against published measurements, most of them taken from abstracts or at second hand: a crystal's lowest limit in shear differed from the stress at an indenter's first pop-in by 38% (1.9 GPa) at the median of 22 crystals, and was the higher in 12, and the order was right in 83% of the pairs whose measurements differ by over 30%. In a sample of cases, a finer k-mesh with less smearing moved most peaks by under 1%, but several metals' by up to 7%. Where a curve pauses, the mesh can also decide whether that pause counts as the first peak, and so change the value severalfold. Single points in a second code, our DFT code, on the same structures gave most peak stresses within 2%, and all over 1 GPa within 6%. A metal's first slope is less certain than its peak. ", "peak_stress_GPa": {"r2SCAN": 26.6, "PBEsol": 27.4, "RPBE": 23.8}, "agreement": "The methods span 3.6 GPa, or 14% of their mean size.", "strain_at_the_peak_percent": {"r2SCAN": 21.0, "PBEsol": 21.0, "RPBE": 21.0}, "how_the_path_ends": {"r2SCAN, PBEsol and RPBE": "The stress passes through a smooth peak."}, "earlier_instability": "In r²SCAN the path becomes unstable at about 9.4% strain and 14.7 GPa, which is 55% of its highest stress, by a soft phonon at q = (0, 0, 1). Beyond that the crystal would leave this path. It may fail there, or turn into a less symmetric form that carries more, which wasn't followed.", "peak_stress_over_modulus_under_this_load_r2SCAN": 0.174, "unstrained_crystal": {"space_group": "Fm-3m (225)", "conventional_cell_to_which_the_indices_refer": {"r2SCAN": {"a_ang": 3.785}, "PBEsol": {"a_ang": 3.769}, "RPBE": {"a_ang": 3.829}}, "modulus_under_this_load_from_the_elastic_constants_r2SCAN_GPa": 153, "the_same_from_a_parabola_through_the_path's_first_three_points_r2SCAN_GPa": 154, "structure_r2SCAN": {"cell_ang": [[-1.338, -0.773, 2.185], [1.338, -0.773, 2.185], [0.0, 1.545, 2.185]], "atoms_ang": ["Ru 0.000 0.000 0.000"]}}, "path_r2SCAN": {"columns": ["strain_percent", "stress_GPa", "energy_meV_per_atom", "volume_change_percent", "strain_along_z_percent", "the_Ru–Ru_bond_that_stretches_most_ang"], "rows": ["0.0 | 0.0 | 0.0 | 0.0 | 0.0 | 2.676", "1.4 | 2.14 | 1.3 | 0.0 | 0.0 | 2.69", "3.5 | 5.28 | 7.9 | 0.0 | 0.1 | 2.713", "7.0 | 10.9 | 31.6 | 0.2 | 0.2 | 2.753", "10.5 | 16.5 | 72.2 | 0.5 | 0.5 | 2.799", "14.0 | 21.3 | 128.5 | 0.8 | 0.9 | 2.849", "17.5 | 24.8 | 197.3 | 1.3 | 1.4 | 2.903", "21.0 | 26.6 | 274.6 | 1.8 | 2.0 | 2.963", "24.5 | 25.8 | 353.6 | 2.3 | 2.6 | 3.027"]}, "tests_of_stability_r2SCAN": {"columns": ["strain_percent", "lowest_phonon", "stiffness_of_the_softest_long_wave_GPa"], "rows": ["7.0 | 2.22 THz at q = (0, 0, 1) | 127.8", "10.5 | 1.51i THz at q = (0, 0, 1) | 123.8", "14.0 | 2.86i THz at q = (0.5, 0.5, 0.5) | 106.2", "21.0 | 5.07i THz at q = (0.5, 0.5, 0.5) | 14.5"]}, "path_PBEsol_strain_percent_and_stress_GPa": "0.0 0.0; 1.4 2.17; 3.5 5.44; 7.0 11.3; 10.5 17.1; 14.0 22.0; 17.5 25.6; 21.0 27.4; 24.5 26.4", "path_RPBE_strain_percent_and_stress_GPa": "0.0 0.0; 1.4 1.94; 3.5 4.82; 7.0 9.86; 10.5 14.9; 14.0 19.2; 17.5 22.3; 21.0 23.8; 24.5 22.9", "at_the_highest_stress_r2SCAN": {"space_group": "P-1 (2)", "stresses_xx_yy_zz_yz_xz_xy_GPa_tension_positive": [-0.02, -0.02, -0.03, -0.01, 26.6, -0.01], "bonds_in_the_cell_with_their_lengths_unstrained_and_here_ang": ["1 Ru–Ru: 2.68 to 2.96", "1 Ru–Ru: 2.68 to 2.73", "1 Ru–Ru: 2.68 to 2.72", "1 Ru–Ru: 2.68 to 2.67", "1 Ru–Ru: 2.68 to 2.63", "1 Ru–Ru: 2.68 to 2.55"], "structure": {"cell_ang": [[-0.905, -0.837, 2.228], [1.764, -0.837, 2.228], [0.518, 1.483, 2.228]], "atoms_ang": ["Ru 0.000 0.000 0.000"]}}, "run_times": ["r²SCAN relaxation of the crystal, in VASP (1 atoms): 188 s on 16 vCPUs (AMD EPYC).", "r²SCAN relaxations along the path, in VASP, 4 runs (1 atoms): 1,192 to 1,342 s each on 16 vCPUs (AMD EPYC, Intel Xeon).", "r²SCAN single point at the peak, and a trial of moments, in VASP (1 atoms): 2,626 s on 16 vCPUs (Intel Xeon).", "r²SCAN phonons and stiffness of the unstrained crystal, in VASP (32 atoms): 2,394 s on 32 vCPUs (AMD EPYC).", "r²SCAN phonons and stiffness of the strained crystal, in VASP, 4 runs (32 atoms): 11,105 to 20,981 s each on 32 vCPUs (AMD EPYC).", "PBEsol relaxation of the crystal, in VASP (1 atoms): 27 s on 16 vCPUs (AMD EPYC).", "PBEsol relaxations along the path, in VASP, 2 runs (1 atoms): 1,008 to 1,215 s each on 16 vCPUs (AMD EPYC).", "RPBE relaxation of the crystal, in VASP (1 atoms): 34 s on 16 vCPUs (AMD EPYC).", "RPBE relaxations along the path, in VASP, 2 runs (1 atoms): 1,256 to 1,499 s each on 16 vCPUs (AMD EPYC, Intel Xeon)."]}